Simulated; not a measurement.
{"material": "Fm-3m YSb(100) on P6₃/mmc BaAgP(10-10)", "family": "metals on semiconductors and insulators", "design": {"substrate": "BaAgP", "film": "YSb", "fit": 1}, "method": "One abrupt interface between two stoichiometric slabs in vacuum, at 0 K, with the film strained to the substrate. Indices are on the axes of each space group's standard setting. Each crystal was relaxed beforehand in r²SCAN+rVV10 in VASP. The learned potential PET-MAD ranked its faces and endings, and with D3 chose the arrangement, and but for magnetic metals and some other magnets set the film's thinning and inner displacements and each slab's far face, which DFT holds as they are. r²SCAN+rVV10 in our DFT code (PAW, 480 eV, dipole correction) relaxed up to 6 Å on each side of the interface, and the same atoms of each slab alone, for up to three pairs of endings. The values are those of the pair with the highest work of separation less the cost of its two cuts, which is the potential's less what the bare slabs gain in DFT. Band edges are those of the unstrained bulk crystals in HSE06, plus any spin–orbit shift from r²SCAN in VASP, lined up by the atoms' potentials in each slab's middle, and followed to the interface along any field there.", "check_against_measurements": {"summary": "The barriers were compared with published measurements on 249 pairs, whatever face was measured and with a pair's two barriers related by its measured gap, and were 0.45 eV off for electrons and 0.53 for holes (root mean square), with the largest misses on wide gaps. Their differences between two substrates under one metal beat predicting none, though for electrons only narrowly without the gaps of over 5 eV, but those between two metals on one substrate didn't: they were 0.44 eV off against 0.38, though 70% of those measured at 0.2 eV or more had the right sign. The works were compared with those of 62 pairs, mostly from liquid drops on ceramics or glass and then raised by 28% (the median by which the solid metals' calculated surface energies exceed their liquids' measured surface tensions), and were 0.76 J/m² too high on average, most of all on nitrides, SiC and diamond, and their differences were worse than predicting none (1.04 against 0.54 J/m²). The dipole is unchecked. Where two metals' barriers were calculated to differ by 0.65 eV or more, the measured difference was typically a third of that, so a ranking of metals is the calculation's, and may not hold in real contacts. The 25 electron barriers that were calculated at 0.6 eV or less, with 1.5 eV or more for holes, were 0.5 eV too low on average. About a fifth of the library was added after this comparison: most of its magnets, ordered alloys and semimetals, every crystal of over 24 atoms, and those with Pr, Nd or a noble gas. Eleven electron barriers with those metals, seven of them Cr's, were then 0.77 eV off, or 0.43 without Cr on BN, which was 2.2 eV too low. Three more were stopped unfinished.", "properties": {"electron barrier": {"bar": "missed, with an error in a change of substrate of 0.63 eV, against a bar of 0.40 and 1.31 for predicting no change", "least_change_taken_as_resolved": "0.65 eV"}, "hole barrier": {"bar": "missed, with an error in a change of substrate of 0.80 eV, against a bar of 0.40 and 1.71 for predicting no change", "least_change_taken_as_resolved": "0.8 eV"}}, "failed": {"a barrier's change between two metals on one substrate": "an error of 0.44 eV, against a bar of 0.40 and 0.38 for predicting no change", "work of separation": "an error in a change of 1.04 J/m², against a bar of 0.45 and 0.54 for predicting no change"}}, "known_limit": "Against measurements of liquid metals on crystals with a gap, this method's works of separation did worse than predicting no change. They are those of ideal, clean faces, and can be many times the measured ones, above all on diamond, SiC and nitrides.", "warnings": ["Nothing tests how far the two crystals would react in time, or whether this interface could be grown. Other faces, endings or oxygen contents can give very different values."], "caution": "Some of these results are doubtful; see the notes after them.", "substrate": {"formula": "BaAgP", "space_group": "P6_3/mmc", "lattice_lengths_A": [4.484, 4.484, 8.865], "face": "(10-10)", "cells_in_the_ending": 1, "outer_planes_before_relaxing": "Ag, P at 1.3 Å, Ba₂ at 2.6 Å", "on_the_relaxed_bare_face": "each element's outermost atom lies at a depth of 0.0 Å for Ag, 0.9 Å for P and 2.2 Å for Ba", "hse06_gap_eV": 0.73, "r2scan_rvv10_gap_without_spin_orbit_coupling_eV": 0.39, "spin_orbit_coupling_included": true, "bare_ionisation_energy_eV": 3.65, "bare_electron_affinity_eV": 2.92}, "film": {"formula": "YSb", "space_group": "Fm-3m", "lattice_lengths_A": [6.192, 6.192, 6.192], "face": "(100)", "cells_in_the_ending": 1, "outer_planes_before_relaxing": "YSb, YSb at 3.1 Å", "on_the_relaxed_bare_face": "each element's outermost atom lies at a depth of 0.0 Å for Sb and 0.2 Å for Y", "note": "The lattice lengths are the unstrained crystal's, and the bare levels the strained film's.", "bare_work_function_eV": 4.08}, "fit": "2 cells of YSb(100) on 1 of BaAgP(10-10), with [011] along [1-210], in 39.7 Å² and 52 atoms; the film is strained by +2.4% and +1.2% in the plane and −0.3% along its normal", "values": {"electron_barrier_eV": 0.81, "hole_barrier_eV": -0.07, "work_of_separation_J_per_m2": 1.1, "shortest_distance_across_A": 2.89, "interface_dipole_eV": 0.35}, "standard_errors": {"electron_barrier_eV": 0.2, "hole_barrier_eV": 0.2, "interface_dipole_eV": 0.2}, "definitions": {"electron_barrier_eV": "The substrate's conduction edge less the Fermi level.", "hole_barrier_eV": "The Fermi level less the substrate's valence edge.", "work_of_separation_J_per_m2": "The energy to part the interface into two relaxed slabs, with the film still strained.", "shortest_distance_across_A": "The shortest distance between an atom of the substrate and one of the film.", "interface_dipole_eV": "How far joining raises the film's levels against the substrate's, from where a common vacuum level puts them.", "standard_errors": "Rough allowances for tied endings, a field in a slab, charge in r²SCAN's bands or a semimetal's gap on the k-mesh. They aren't statistical, and leave out the method's own error."}, "search": ["the learned potential PET-MAD, with D3's dispersion, relaxed 32 placings, and has a work of separation of 1.13 J/m² for this one", "BaAgP ends, before relaxing and in one cell of its face, in Ag, P at 1.3 Å, Ba₂ at 2.6 Å", "YSb ends, before relaxing and in one cell of its face, in YSb, YSb at 3.1 Å"], "other_endings": [], "bonding": "shortest distance across 2.89 Å (Sb–Ag, the film's atom first); contacts within 1.17 times their covalent radii and 0.7 Å of both atoms' shortest: Sb–Ag 5.0 per nm² at 2.89 Å, Y–Ag 5.0 per nm² at 2.90 Å, Y–P 2.5 per nm² at 2.96 Å", "structure": {"cell_A": [[4.484, 0.0, 0.0], [0.0, 8.865, 0.0], [0.0, 0.0, 50.4]], "symbols": "Ag P Ba Ba Ag P Ag P Ba Ba Ag P Ag P Ba Ba Ag P Ag P Ba Ba Ag P Ag P Ba Ba Ag P Ag P Ba Ba P Ag Y Sb Y Sb Y Sb Y Sb Y Sb Y Sb Y Sb Y Sb", "substrate_atoms": 36, "positions_from_the_learned_potential_A": [[2.24, 6.65, 7.67], [0.0, 6.65, 8.64], [2.25, 0.03, 9.95], [2.24, 4.4, 9.95], [4.48, 6.65, 11.21], [0.0, 2.22, 11.18], [2.25, 2.22, 12.53], [2.24, 6.65, 12.48], [0.0, 0.0, 13.81], [0.0, 4.43, 13.81], [2.24, 6.65, 15.1], [2.24, 2.22, 15.1], [0.0, 2.22, 16.39], [0.0, 6.65, 16.39], [2.24, 0.0, 17.69], [2.24, 4.43, 17.69], [4.48, 6.65, 18.98], [4.48, 2.22, 18.98], [2.24, 2.22, 20.28], [2.24, 6.65, 20.28], [0.0, 0.0, 21.57], [0.0, 4.43, 21.57], [2.24, 6.65, 22.87], [2.24, 2.22, 22.87], [0.0, 2.22, 24.16], [0.0, 6.65, 24.16], [2.24, 0.0, 25.45], [2.24, 4.43, 25.45], [0.0, 6.65, 26.75], [0.0, 2.23, 26.75], [2.25, 2.21, 27.96], [2.24, 6.66, 28.06], [0.0, 8.77, 29.41], [4.48, 4.54, 29.41], [2.24, 2.23, 30.45], [4.48, 2.23, 31.6], [0.0, 4.44, 42.5], [2.24, 6.65, 42.73], [2.25, 6.65, 39.59], [0.01, 4.43, 39.52], [0.0, 4.41, 36.44], [2.24, 6.66, 36.56], [2.23, 6.66, 33.61], [4.48, 4.54, 33.3], [0.0, 0.0, 42.5], [2.24, 2.22, 42.73], [2.25, 2.22, 39.59], [0.01, 0.0, 39.52], [0.0, 0.04, 36.44], [2.24, 2.22, 36.5], [2.24, 2.22, 33.44], [4.48, 8.77, 33.3]], "relaxed_positions_A": [[2.24, 6.65, 7.67], [0.0, 6.65, 8.64], [2.25, 0.03, 9.95], [2.24, 4.4, 9.95], [4.48, 6.65, 11.21], [0.0, 2.22, 11.18], [2.25, 2.22, 12.53], [2.24, 6.65, 12.48], [0.0, 0.0, 13.81], [0.0, 4.43, 13.81], [2.24, 6.65, 15.1], [2.24, 2.22, 15.1], [0.0, 2.22, 16.39], [0.0, 6.65, 16.39], [2.24, 0.0, 17.69], [2.24, 4.43, 17.69], [4.48, 6.65, 18.98], [4.48, 2.22, 18.98], [2.24, 2.22, 20.28], [2.24, 6.65, 20.28], [0.0, 0.0, 21.57], [0.0, 4.43, 21.57], [2.24, 6.65, 22.87], [2.24, 2.22, 22.87], [0.0, 2.22, 24.16], [0.0, 6.65, 24.16], [2.24, 0.0, 25.45], [2.24, 4.43, 25.45], [0.0, 6.65, 26.74], [0.0, 2.22, 26.76], [2.24, 2.22, 27.96], [2.24, 6.65, 28.06], [0.0, 8.76, 29.39], [4.48, 4.54, 29.39], [2.24, 2.22, 30.45], [4.48, 2.22, 31.57], [-0.01, 4.44, 42.52], [2.24, 6.66, 42.75], [2.24, 6.66, 39.61], [-0.0, 4.44, 39.54], [0.0, 4.42, 36.46], [2.24, 6.65, 36.54], [2.24, 6.65, 33.57], [4.48, 4.53, 33.3], [-0.01, 0.01, 42.52], [2.24, 2.22, 42.75], [2.24, 2.22, 39.61], [-0.0, 0.01, 39.54], [0.0, 0.02, 36.46], [2.24, 2.22, 36.5], [2.24, 2.22, 33.41], [4.48, 8.78, 33.3]], "largest_force_eV_per_A": 0.04}, "notes_on_the_results": {"warnings": ["The Fermi level has reached r²SCAN's own valence band, whose carriers hold it back, so the barriers are less sure. The edges are read just behind the relaxed atoms.", "A negative barrier's size isn't reliable, since the edges were corrected after the charge had settled, and the k-mesh misses the band's extremum. It means that there is little or no barrier, and that the other is about the gap.", "YSb has few states at its Fermi level, which its faces, strain or doping can therefore move, and it's calculated without spin–orbit coupling. On this k-mesh its slab shows a gap of 0.11 eV, within which that level is unsure, and the standard errors allow half of it."]}, "run_times": ["structure search with the learned potential PET-MAD and D3 (52 atoms): 60 s on 16 vCPUs (AMD EPYC).", "r²SCAN+rVV10 potentials and edges of a bulk crystal in our DFT code (6 atoms): 8 s on 16 vCPUs (AMD EPYC).", "HSE06 band edges of a bulk crystal in our DFT code (6 atoms): 8 s on 16 vCPUs (AMD EPYC).", "r²SCAN+rVV10 relaxation of a slab in our DFT code, 3 runs (16 to 52 atoms): 31 to 83 s each on 16 vCPUs (Intel Xeon).", "r²SCAN+rVV10 single point of a slab in our DFT code (52 atoms): 338 s on 60 vCPUs (Intel Xeon).", "r²SCAN+rVV10 single point of a slab in our DFT code, 2 runs (16 to 36 atoms): 60 to 406 s each on 16 vCPUs (Intel Xeon)."]}